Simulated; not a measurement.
{"formula": "BaY2Zn3", "space_group": "P4/mmm", "property": "Bader charges", "method": {"name": "r²SCAN, with Bader's analysis of the density", "program": "our DFT code", "known_error": "In our tests on over 100 crystals, our DFT code's and VASP's mean charges of an element differed by 0.01 e in the median, and by about 0.3 e at most, in perchlorates, where our DFT code's match a calculation with all the electrons."}, "notes": ["Sites are numbered by element in the order of the structure's list, and are given only where an element's atoms differ by 0.05 e or more.", "A Bader charge is not an oxidation state: in a salt it's usually smaller, and in an alloy it also counts how the atoms share the space.", "Our own script averages the atoms' charges, and gives any maximum of the density on a bond between two like atoms of a non-metal or metalloid to those atoms.", "Electrons between the atoms, as in an electride, count as an atom's unless the density has a maximum there."], "caution": "The crystal's structure or ground state is in some doubt; see the notes after the results.", "values": {"mean_charges_e": {"Ba": 1.01, "Y": 1.48, "Zn": -1.32}, "charges_of_unlike_sites_e": {"Zn1": -1.38, "Zn2": -1.29}, "mean_basin_volumes_Å3": {"Ba": 29.4, "Y": 18.0, "Zn": 29.5}}, "structure": {"cell": {"a": 3.701, "c": 11.236}, "sites": [["Ba", "1a", 0, 0, 0], ["Y", "2g", 0, 0, 0.3463], ["Zn", "1d", 0.5, 0.5, 0.5], ["Zn", "2h", 0.5, 0.5, 0.2118]], "relaxed_in": "r²SCAN", "starting_structure": "a guess, made by putting other elements into a known structure and scaling its cell"}, "ground_state": {"method": "r²SCAN", "program": "our DFT code", "energy_above_hull_meV_per_atom": 68, "magnetic_order": "none"}, "notes_on_the_results": {"notes": ["The remaining notes are on the crystal's structure and ground state.", "The crystal's relaxation moved far from the starting structure."]}, "run_times": {"this_property": ["Our DFT code, r²SCAN single point with Bader charges (6 atoms, 588 k-points): 17 s on 4 vCPUs (AMD EPYC)."]}}